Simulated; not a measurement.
{"series": "Reactions with Si2H6 in the gas: silylation, by its Si–SiH3, at a precursor's H", "what_changes": "the precursor, which may be a fragment of one or the product of its earlier exchanges, and may never have been made", "about": "These values are gathered from the members' own records, and the series may have further members that aren't given here. A pair of members is compared in the methods that have both. The methods disagree on it if two put it in opposite orders, each by more than any stated margin, and it's otherwise too close to tell if one is within that margin. Signs are counted likewise. A percentage is null where the mean size is within the margin. Agreement between methods doesn't show that they're right.", "quantities": [{"quantity": "the reaction's enthalpy at 298 K, in kJ/mol", "methods_and_checks": ["Single points in def2-TZVPD in PySCF, on ωB97X-D3(BJ) structures (or in a few cases ωB97X-V's) that the learned potential OrbMol-v2 proposed, with harmonic thermal terms. Each is one reaction of free molecules in the gas, which was listed by rule, and the pair may react faster in another way. Against measurements on small molecules, ωB97M-V missed three of our five marks. Its reaction enthalpies are off by 7 kJ/mol on average (8%) in 27 cases with no transition metal, which passed, and by 20 (24%) in 14 with one, which missed. Its 16 rates of abstraction are off threefold on average, which passed. Its 12 other rates are off twentyfold, and their changes between like cases by 106%, which missed. The worst are its only two of transition metals: Ti(NMe2)4 with NH3 is ten million times too slow, for no known reason, and Fe(CO)4 with H2, which changes spin, 20,000 times too fast. Its 20 activation energies are off by 7 kJ/mol (42%), which missed. In that order CCSD(T), which lacks that Ti case, is off by 6%, 16%, elevenfold, eightfold and 21%. Four more cases have no calculated rate. Nearly all the rates are of silanes and germanes, and none is of Mo, W, Ru, Rh or Ir, nor of an exchange between centres, a silylation, an addition to an oxo or a transfer of O."], "members": [{"member": "AlH(CH3)2 + Si2H6 → Al(SiH3)(CH3)2 + SiH4", "ωB97M-V": -1.2, "PW6B95-D3(BJ)": -3.3, "PBE0-D3(BJ)": -3.5, "r²SCAN-D4": -2.5}, {"member": "GeH4 + Si2H6 → GeH3SiH3 + SiH4", "ωB97M-V": -16.0, "PW6B95-D3(BJ)": -13.5, "PBE0-D3(BJ)": -11.4, "r²SCAN-D4": -12.8}, {"member": "IrH(CO)4 + Si2H6 → Ir(SiH3)(CO)4 + SiH4", "ωB97M-V": -40.0, "PW6B95-D3(BJ)": -35.4, "PBE0-D3(BJ)": -31.9, "r²SCAN-D4": -32.9}, {"member": "MoH2(EtCp)2 + Si2H6 → MoH(EtCp)2(SiH3) + SiH4 (EtCp is ethylcyclopentadienyl, C7H9)", "ωB97M-V": -49.6, "PW6B95-D3(BJ)": -51.1, "PBE0-D3(BJ)": -41.0, "r²SCAN-D4": -32.8}, {"member": "MoH2Cp2 + Si2H6 → MoH(SiH3)Cp2 + SiH4 (Cp is cyclopentadienyl, C5H5)", "note": "Its own record has doubts.", "ωB97M-V": -44.9, "PW6B95-D3(BJ)": -44.3, "PBE0-D3(BJ)": -36.2, "r²SCAN-D4": -29.4}, {"member": "MoHCp(CO)3 + Si2H6 → Mo(SiH3)Cp(CO)3 + SiH4 (Cp is cyclopentadienyl, C5H5)", "ωB97M-V": -43.9, "PW6B95-D3(BJ)": -45.1, "PBE0-D3(BJ)": -39.5, "r²SCAN-D4": -39.0}, {"member": "NbH3Cp2 + Si2H6 → NbH2(SiH3)Cp2 + SiH4 (Cp is cyclopentadienyl, C5H5)", "ωB97M-V": -49.6, "PW6B95-D3(BJ)": -52.4, "PBE0-D3(BJ)": -44.9, "r²SCAN-D4": -38.0}, {"member": "RhH(CO)4 + Si2H6 → Rh(SiH3)(CO)4 + SiH4", "ωB97M-V": -45.2, "PW6B95-D3(BJ)": -42.6, "PBE0-D3(BJ)": -38.9, "r²SCAN-D4": -41.5}, {"member": "SiH(CH3)3 + Si2H6 → CH3Si(CH3)2SiH3 + SiH4", "ωB97M-V": 2.9, "PW6B95-D3(BJ)": 3.1, "PBE0-D3(BJ)": 2.5, "r²SCAN-D4": 3.5}, {"member": "SiH(N(CH3)2)3 + Si2H6 → CH3N(CH3)Si(N(CH3)2)(SiH3)N(CH3)CH3 + SiH4", "note": "Its own record has doubts.", "ωB97M-V": 6.6, "PW6B95-D3(BJ)": 5.1, "PBE0-D3(BJ)": 6.3, "r²SCAN-D4": 7.2}, {"member": "SiH2Cl2 + Si2H6 → SiH3SiHCl2 + SiH4", "ωB97M-V": 0.1, "PW6B95-D3(BJ)": -0.1, "PBE0-D3(BJ)": 0.3, "r²SCAN-D4": 1.0}, {"member": "SiH2I2 + Si2H6 → SiH3SiHI2 + SiH4", "ωB97M-V": -9.0, "PW6B95-D3(BJ)": -10.3, "PBE0-D3(BJ)": -9.4, "r²SCAN-D4": -7.9}, {"member": "SiH3N(CH3)2 + Si2H6 → CH3N(CH3)SiH2SiH3 + SiH4", "ωB97M-V": 3.3, "PW6B95-D3(BJ)": 3.2, "PBE0-D3(BJ)": 3.4, "r²SCAN-D4": 3.9}, {"member": "SiHCl3 + Si2H6 → SiH3SiCl3 + SiH4", "ωB97M-V": -3.2, "PW6B95-D3(BJ)": -3.6, "PBE0-D3(BJ)": -2.9, "r²SCAN-D4": -1.9}, {"member": "TaH3Cp2 + Si2H6 → TaH2(SiH3)Cp2 + SiH4 (Cp is cyclopentadienyl, C5H5)", "ωB97M-V": -44.0, "PW6B95-D3(BJ)": -45.0, "PBE0-D3(BJ)": -40.0, "r²SCAN-D4": -33.1}, {"member": "WH2Cp2 + Si2H6 → WH(SiH3)Cp2 + SiH4 (Cp is cyclopentadienyl, C5H5)", "note": "Its own record has doubts.", "ωB97M-V": -38.5, "PW6B95-D3(BJ)": -37.8, "PBE0-D3(BJ)": -30.9, "r²SCAN-D4": -24.8}], "agreement": {"margin": 4.0, "all methods": {"on_each_member's_sign": {"agree": 11, "disagree": 0, "too_close_to_tell": 5}, "on_each_pair's_order": {"agree": 93, "disagree": 2, "too_close_to_tell": 25}}, "PW6B95-D3(BJ) against ωB97M-V": {"on_each_member's_sign": {"agree": 11, "disagree": 0, "too_close_to_tell": 5}, "on_each_pair's_order": {"agree": 101, "disagree": 0, "too_close_to_tell": 19}, "mean_difference": -0.0562, "mean_absolute_difference_as_percent_of_the_mean_size": 5.9, "mean_absolute_difference_in_changes_between_members_as_percent_of_their_mean_size": 8.4}, "PBE0-D3(BJ) against ωB97M-V": {"on_each_member's_sign": {"agree": 11, "disagree": 0, "too_close_to_tell": 5}, "on_each_pair's_order": {"agree": 98, "disagree": 0, "too_close_to_tell": 22}, "mean_difference": 3.39, "mean_absolute_difference_as_percent_of_the_mean_size": 15.3, "mean_absolute_difference_in_changes_between_members_as_percent_of_their_mean_size": 17.1}, "r²SCAN-D4 against ωB97M-V": {"on_each_member's_sign": {"agree": 11, "disagree": 0, "too_close_to_tell": 5}, "on_each_pair's_order": {"agree": 94, "disagree": 2, "too_close_to_tell": 24}, "mean_difference": 5.7, "mean_absolute_difference_as_percent_of_the_mean_size": 23.6, "mean_absolute_difference_in_changes_between_members_as_percent_of_their_mean_size": 26.6}}}, {"quantity": "the enthalpy of the fastest path's highest saddle over the free reactants at 298 K, in kJ/mol", "methods_and_checks": ["Single points in def2-TZVPD in PySCF, on ωB97X-D3(BJ) structures (or in a few cases ωB97X-V's) that the learned potential OrbMol-v2 proposed, with harmonic thermal terms. Each is one reaction of free molecules in the gas, which was listed by rule, and the pair may react faster in another way. Against measurements on small molecules, ωB97M-V missed three of our five marks. Its reaction enthalpies are off by 7 kJ/mol on average (8%) in 27 cases with no transition metal, which passed, and by 20 (24%) in 14 with one, which missed. Its 16 rates of abstraction are off threefold on average, which passed. Its 12 other rates are off twentyfold, and their changes between like cases by 106%, which missed. The worst are its only two of transition metals: Ti(NMe2)4 with NH3 is ten million times too slow, for no known reason, and Fe(CO)4 with H2, which changes spin, 20,000 times too fast. Its 20 activation energies are off by 7 kJ/mol (42%), which missed. In that order CCSD(T), which lacks that Ti case, is off by 6%, 16%, elevenfold, eightfold and 21%. Four more cases have no calculated rate. Nearly all the rates are of silanes and germanes, and none is of Mo, W, Ru, Rh or Ir, nor of an exchange between centres, a silylation, an addition to an oxo or a transfer of O."], "members": [{"member": "AlH(CH3)2 + Si2H6 → Al(SiH3)(CH3)2 + SiH4", "ωB97M-V": 65.9, "PW6B95-D3(BJ)": 49.8, "PBE0-D3(BJ)": 43.5, "r²SCAN-D4": 45.0}, {"member": "GeH4 + Si2H6 → GeH3SiH3 + SiH4", "ωB97M-V": 293.5, "PW6B95-D3(BJ)": 280.6, "PBE0-D3(BJ)": 273.9, "r²SCAN-D4": 280.2}, {"member": "IrH(CO)4 + Si2H6 → Ir(SiH3)(CO)4 + SiH4", "ωB97M-V": 238.7, "PW6B95-D3(BJ)": 223.4, "PBE0-D3(BJ)": 214.1, "r²SCAN-D4": 215.3}, {"member": "MoH2Cp2 + Si2H6 → MoH(SiH3)Cp2 + SiH4 (Cp is cyclopentadienyl, C5H5)", "note": "Its own record has doubts.", "ωB97M-V": 185.9, "PW6B95-D3(BJ)": 161.6, "PBE0-D3(BJ)": 155.6, "r²SCAN-D4": 160.0}, {"member": "MoHCp(CO)3 + Si2H6 → Mo(SiH3)Cp(CO)3 + SiH4 (Cp is cyclopentadienyl, C5H5)", "ωB97M-V": 273.1, "PW6B95-D3(BJ)": 244.5, "PBE0-D3(BJ)": 253.3, "r²SCAN-D4": 253.2}, {"member": "NbH3Cp2 + Si2H6 → NbH2(SiH3)Cp2 + SiH4 (Cp is cyclopentadienyl, C5H5)", "ωB97M-V": 193.2, "PW6B95-D3(BJ)": 163.3, "PBE0-D3(BJ)": 173.6, "r²SCAN-D4": 179.2}, {"member": "RhH(CO)4 + Si2H6 → Rh(SiH3)(CO)4 + SiH4", "ωB97M-V": 217.9, "PW6B95-D3(BJ)": 193.6, "PBE0-D3(BJ)": 184.0, "r²SCAN-D4": 172.0}, {"member": "SiH(CH3)3 + Si2H6 → CH3Si(CH3)2SiH3 + SiH4", "ωB97M-V": 264.5, "PW6B95-D3(BJ)": 248.3, "PBE0-D3(BJ)": 242.9, "r²SCAN-D4": 248.3}, {"member": "SiH2Cl2 + Si2H6 → SiH3SiHCl2 + SiH4", "ωB97M-V": 248.4, "PW6B95-D3(BJ)": 227.9, "PBE0-D3(BJ)": 222.9, "r²SCAN-D4": 230.5}, {"member": "SiH2I2 + Si2H6 → SiH3SiHI2 + SiH4", "ωB97M-V": 242.3, "PW6B95-D3(BJ)": 217.0, "PBE0-D3(BJ)": 213.3, "r²SCAN-D4": 224.4}, {"member": "SiH3N(CH3)2 + Si2H6 → CH3N(CH3)SiH2SiH3 + SiH4", "ωB97M-V": 221.2, "PW6B95-D3(BJ)": 201.4, "PBE0-D3(BJ)": 196.3, "r²SCAN-D4": 199.9}, {"member": "SiHCl3 + Si2H6 → SiH3SiCl3 + SiH4", "ωB97M-V": 258.3, "PW6B95-D3(BJ)": 237.3, "PBE0-D3(BJ)": 232.7, "r²SCAN-D4": 241.3}, {"member": "TaH3Cp2 + Si2H6 → TaH2(SiH3)Cp2 + SiH4 (Cp is cyclopentadienyl, C5H5)", "ωB97M-V": 182.4, "PW6B95-D3(BJ)": 155.4, "PBE0-D3(BJ)": 165.9, "r²SCAN-D4": 173.5}, {"member": "WH2Cp2 + Si2H6 → WH(SiH3)Cp2 + SiH4 (Cp is cyclopentadienyl, C5H5)", "note": "Its own record has doubts.", "ωB97M-V": 185.0, "PW6B95-D3(BJ)": 165.6, "PBE0-D3(BJ)": 160.7, "r²SCAN-D4": 169.5}], "agreement": {"margin": 4.0, "all methods": {"on_each_member's_sign": {"agree": 14, "disagree": 0}, "on_each_pair's_order": {"agree": 80, "disagree": 4, "too_close_to_tell": 7}}, "PW6B95-D3(BJ) against ωB97M-V": {"on_each_member's_sign": {"agree": 14, "disagree": 0}, "on_each_pair's_order": {"agree": 83, "disagree": 0, "too_close_to_tell": 8}, "mean_difference": -21.5, "mean_absolute_difference_as_percent_of_the_mean_size": 9.8, "mean_absolute_difference_in_changes_between_members_as_percent_of_their_mean_size": 10.2}, "PBE0-D3(BJ) against ωB97M-V": {"on_each_member's_sign": {"agree": 14, "disagree": 0}, "on_each_pair's_order": {"agree": 86, "disagree": 0, "too_close_to_tell": 5}, "mean_difference": -24.1, "mean_absolute_difference_as_percent_of_the_mean_size": 11.0, "mean_absolute_difference_in_changes_between_members_as_percent_of_their_mean_size": 9.0}, "r²SCAN-D4 against ωB97M-V": {"on_each_member's_sign": {"agree": 14, "disagree": 0}, "on_each_pair's_order": {"agree": 83, "disagree": 1, "too_close_to_tell": 7}, "mean_difference": -19.9, "mean_absolute_difference_as_percent_of_the_mean_size": 9.1, "mean_absolute_difference_in_changes_between_members_as_percent_of_their_mean_size": 14.0}}}]}